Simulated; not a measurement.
{"formula": "Cr2ZrO8", "space_group": "Pmn2_1", "property": "phonon spectrum", "method": {"name": "harmonic phonons by finite displacements in r²SCAN", "program": "The DFT code for the forces and phonopy 4.13 for the dynamical matrices, with our own scripts for the force constants, their interpolation and the sums", "known_error": "In our tests of r²SCAN on insulators without moments, the highest optical frequency at Γ, without any longitudinal shift, was typically 1.3% from the measured one (91 crystals) and the entropy at 298 K 1.2% (62), with nine in ten within about 6 and 4%, but one soft polar mode was 30% too low. Those tests had phonopy's usual interpolation, and not this one, which hasn't been tested against measurement. It's least sure for the softest sound waves, which it can make too stiff or too soft, and so for the displacements, above all in layers, chains or molecules."}, "notes": ["The force constants are from frozen waves at 8 distinct wavevectors, on a superlattice that is at least 11 Å across. One further wave was calculated apart, and the interpolation doesn't use it.", "The LO–TO splitting is from Born charges and ε∞ found by perturbation theory with r²SCAN.", "The optical frequencies at Γ are without the shift of the longitudinal modes.", "The sums over the modes are given whether or not the crystal survives to each temperature, and leave out anharmonicity and thermal expansion.", "An instability between the calculated wavevectors could be missed, as could a weak one to a uniform strain.", "The Debye temperature is that of a Debye spectrum with the same mean frequency, and can lie far from the usual one, which rests on the sound waves.", "Wavevectors q are in the reciprocal axes of the conventional cell.", "The remaining notes are on the crystal's structure and ground state.", "In a chromate or an alkali metal's vanadate, the gap in r²SCAN can be too wide, as four were by 15 to 23% in our tests."], "values": {"has_imaginary_modes": false, "highest_frequency_cm-1": 1091, "optical_frequencies_at_gamma_cm-1": [47, 51, 53, 53, 61, 81, 85, 85, 96, 97, 103, 112, 128, 133, 134, 138, 160, 205, 207, 218, 218, 219, 227, 249, 270, 270, 290, 323, 343, 344, 348, 356, 358, 370, 373, 373, 374, 385, 388, 393, 397, 399, 404, 409, 416, 431, 435, 791, 798, 816, 816, 820, 822, 828, 916, 932, 945, 996, 1043, 1066, 1066, 1074, 1081], "highest_longitudinal_frequency_at_gamma_cm-1": 1090, "frequencies_at_zone_boundary_cm-1": {"q = (0, 1/2, 1/2)": [22, 22, 40, 40, 47, 47, 60, 60, 87, 87, 97, 97, 104, 104, 110, 110, 133, 133, 146, 146, 205, 205, 221, 221, 224, 224, 264, 264, 284, 284, 333, 333, 345, 345, 353, 353, 374, 374, 382, 382, 386, 386, 391, 391, 407, 407, 408, 408, 441, 441, 794, 794, 818, 818, 822, 822, 917, 917, 952, 952, 1018, 1018, 1065, 1065, 1090, 1090], "q = (0, 1/2, 0)": [24, 34, 38, 42, 59, 70, 74, 74, 77, 79, 82, 96, 105, 109, 111, 119, 149, 154, 157, 167, 173, 184, 186, 199, 226, 236, 259, 287, 309, 315, 322, 339, 340, 346, 357, 361, 373, 374, 383, 384, 385, 389, 398, 398, 405, 405, 408, 412, 431, 434, 790, 798, 815, 816, 820, 829, 912, 916, 946, 959, 1019, 1020, 1069, 1073, 1082, 1090], "q = (0, 0, 1/2)": [33, 33, 42, 42, 62, 62, 65, 65, 89, 89, 89, 89, 113, 113, 116, 116, 152, 152, 154, 154, 179, 179, 193, 193, 229, 229, 272, 272, 316, 316, 334, 334, 346, 346, 364, 364, 371, 371, 379, 379, 391, 391, 393, 393, 406, 406, 411, 411, 432, 432, 795, 795, 820, 820, 822, 822, 924, 924, 954, 954, 1023, 1023, 1065, 1065, 1086, 1086], "q = (1/2, 0, 0)": [33, 33, 46, 46, 75, 75, 80, 80, 93, 93, 103, 103, 116, 116, 138, 138, 165, 165, 177, 177, 192, 192, 214, 214, 232, 232, 252, 252, 282, 282, 331, 331, 335, 335, 348, 348, 365, 365, 379, 379, 386, 386, 392, 392, 398, 398, 421, 421, 436, 436, 809, 809, 818, 818, 826, 826, 931, 931, 952, 952, 1043, 1043, 1063, 1063, 1072, 1072], "q = (1/2, 1/2, 1/2)": [34, 34, 54, 54, 72, 72, 80, 80, 89, 89, 107, 107, 120, 120, 135, 135, 161, 161, 173, 173, 192, 192, 221, 221, 228, 228, 249, 249, 282, 282, 330, 330, 335, 335, 344, 344, 374, 374, 379, 379, 382, 382, 392, 392, 394, 394, 423, 423, 440, 440, 809, 809, 816, 816, 827, 827, 926, 926, 948, 948, 1036, 1036, 1063, 1063, 1079, 1079], "q = (1/2, 0, 1/2)": [37, 37, 53, 53, 63, 63, 80, 80, 83, 83, 102, 102, 106, 106, 128, 128, 151, 151, 188, 188, 203, 203, 218, 218, 239, 239, 257, 257, 277, 277, 330, 330, 335, 335, 344, 344, 363, 363, 380, 380, 388, 388, 390, 390, 394, 394, 428, 428, 435, 435, 811, 811, 817, 817, 827, 827, 931, 931, 948, 948, 1039, 1039, 1064, 1064, 1075, 1075], "q = (1/2, 1/2, 0)": [46, 46, 52, 52, 65, 65, 84, 84, 87, 87, 96, 96, 113, 113, 114, 114, 152, 152, 189, 189, 210, 210, 217, 217, 234, 234, 254, 254, 277, 277, 328, 328, 334, 334, 345, 345, 372, 372, 380, 380, 383, 383, 390, 390, 394, 394, 423, 423, 433, 433, 806, 806, 821, 821, 830, 830, 926, 926, 949, 949, 1035, 1035, 1068, 1068, 1074, 1074]}, "dispersion_cm-1": {"(ζ, 0, 0)": {"ζ = 0": [0, 0, 0, 47, 51, 53, 53, 61, 81, 85, 85, 96, 97, 104, 112, 128, 133, 138, 138, 160, 205, 207, 218, 219, 227, 249, 270, 270, 290, 313, 323, 343, 344, 348, 356, 358, 371, 373, 373, 374, 385, 388, 393, 397, 404, 405, 416, 431, 433, 435, 791, 810, 816, 820, 822, 828, 916, 932, 945, 996, 1005, 1043, 1066, 1066, 1074, 1081], "ζ = 1/4*": [22, 33, 44, 49, 56, 76, 81, 83, 87, 90, 92, 95, 97, 114, 122, 127, 147, 148, 158, 184, 193, 193, 221, 221, 231, 240, 253, 262, 279, 305, 326, 337, 339, 341, 351, 353, 367, 369, 376, 378, 388, 389, 391, 397, 399, 401, 422, 427, 427, 436, 799, 810, 817, 819, 824, 826, 923, 932, 947, 970, 1028, 1044, 1063, 1065, 1072, 1078], "ζ = 1/2": [33, 33, 46, 46, 75, 75, 80, 80, 93, 93, 103, 103, 116, 116, 138, 138, 165, 165, 177, 177, 192, 192, 214, 214, 232, 232, 252, 252, 282, 282, 331, 331, 335, 335, 348, 348, 365, 365, 379, 379, 386, 386, 392, 392, 398, 398, 421, 421, 436, 436, 809, 809, 818, 818, 826, 826, 931, 931, 952, 952, 1043, 1043, 1063, 1063, 1072, 1072]}, "(0, ζ, 0)": {"ζ = 0": [0, 0, 0, 47, 51, 53, 55, 61, 81, 85, 85, 96, 97, 103, 127, 129, 133, 134, 138, 160, 205, 207, 218, 219, 225, 227, 249, 270, 283, 323, 329, 344, 345, 348, 356, 360, 370, 373, 373, 385, 385, 393, 397, 399, 404, 405, 409, 417, 434, 435, 791, 798, 816, 816, 822, 828, 912, 916, 935, 977, 996, 1044, 1066, 1074, 1079, 1090], "ζ = 1/4*": [15, 26, 39, 41, 56, 57, 63, 66, 80, 82, 84, 98, 99, 104, 119, 124, 138, 140, 147, 163, 194, 198, 203, 209, 223, 232, 255, 279, 294, 322, 325, 341, 342, 347, 357, 360, 371, 374, 377, 385, 385, 392, 397, 399, 405, 405, 409, 415, 432, 435, 790, 798, 816, 816, 821, 829, 912, 916, 939, 968, 1005, 1035, 1068, 1073, 1081, 1090], "ζ = 1/2": [24, 34, 38, 42, 59, 70, 74, 74, 77, 79, 82, 96, 105, 109, 111, 119, 149, 154, 157, 167, 173, 184, 186, 199, 226, 236, 259, 287, 309, 315, 322, 339, 340, 346, 357, 361, 373, 374, 383, 384, 385, 389, 398, 398, 405, 405, 408, 412, 431, 434, 790, 798, 815, 816, 820, 829, 912, 916, 946, 959, 1019, 1020, 1069, 1073, 1082, 1090]}, "(0, 0, ζ)": {"ζ = 0": [0, 0, 0, 47, 51, 53, 53, 61, 83, 85, 85, 96, 103, 104, 112, 128, 133, 134, 139, 160, 205, 207, 218, 218, 227, 231, 254, 270, 290, 323, 325, 343, 344, 353, 358, 370, 372, 373, 374, 381, 385, 388, 395, 399, 404, 409, 410, 416, 431, 437, 791, 798, 816, 820, 822, 828, 915, 932, 945, 972, 998, 1043, 1066, 1066, 1081, 1088], "ζ = 1/4*": [23, 29, 36, 46, 51, 55, 61, 64, 81, 85, 89, 94, 105, 108, 121, 126, 130, 140, 142, 162, 196, 201, 201, 208, 223, 230, 266, 271, 302, 324, 326, 341, 344, 350, 359, 369, 370, 373, 376, 381, 387, 388, 395, 397, 405, 408, 409, 414, 431, 435, 792, 797, 818, 820, 821, 826, 918, 929, 947, 964, 1007, 1037, 1065, 1066, 1083, 1088], "ζ = 1/2": [33, 33, 42, 42, 62, 62, 65, 65, 89, 89, 89, 89, 113, 113, 116, 116, 152, 152, 154, 154, 179, 179, 193, 193, 229, 229, 272, 272, 316, 316, 334, 334, 346, 346, 364, 364, 371, 371, 379, 379, 391, 391, 393, 393, 406, 406, 411, 411, 432, 432, 795, 795, 820, 820, 822, 822, 924, 924, 954, 954, 1023, 1023, 1065, 1065, 1086, 1086]}}, "density_of_states": {"bin_width_cm-1": 100, "percent_of_modes": [17, 16, 12, 24, 7, 0, 0, 1, 8, 6, 9]}, "mean_frequency_cm-1": 408, "mean_frequency_by_element_cm-1": {"Cr": 452, "Zr": 205, "O": 422}, "debye_temperature_of_the_mean_frequency_K": 782, "widest_gap_cm-1": 348, "branch_groups": [{"branches": 50, "range_cm-1": [0, 442], "kinetic_energy_percent": {"O": 72, "Cr": 16, "Zr": 12}}, {"branches": 6, "range_cm-1": [790, 830], "kinetic_energy_percent": {"O": 64, "Cr": 35}}, {"branches": 6, "range_cm-1": [912, 1045], "kinetic_energy_percent": {"O": 89, "Cr": 11}}, {"branches": 4, "range_cm-1": [1062, 1091], "kinetic_energy_percent": {"O": 74, "Cr": 26}}], "zero_point_energy_meV_per_atom": 75.8, "vibrational_free_energy_meV_per_atom": {"50 K": 75, "100 K": 73, "200 K": 60, "298 K": 41, "600 K": -52, "1000 K": -230}, "vibrational_entropy_J_per_K_mol_atoms": {"50 K": 2.9, "100 K": 7.5, "200 K": 15.7, "298 K": 22.2, "600 K": 36.4, "1000 K": 48.2}, "isochoric_heat_capacity_J_per_K_mol_atoms": {"50 K": 4.5, "100 K": 8.9, "200 K": 14.8, "298 K": 18.0, "600 K": 22.3, "1000 K": 23.9}, "isochoric_specific_heat_at_298_K_J_per_g_K": 0.611, "mean_on_site_force_constant_N_per_m": {"Cr": 994, "Zr": 305, "O": 269}, "rms_displacement_along_one_axis_at_298_K_Å": {"Cr": 0.123, "Zr": 0.107, "O": 0.178}, "rms_displacement_along_one_axis_at_0_K_Å": {"Cr": 0.045, "Zr": 0.039, "O": 0.075}, "rms_displacement_by_axis_at_298_K_Å": {"Cr": {"a": 0.106, "b": 0.132, "c": 0.13}, "Zr": {"a": 0.088, "b": 0.126, "c": 0.105}, "O": {"a": 0.159, "b": 0.185, "c": 0.189}}}, "structure": {"cell": {"a": 5.68, "b": 7.622, "c": 8.814}, "sites": [["Cr", "2a", 0, 0.0369, 0], ["Cr", "2a", 0, 0.5852, 0.3233], ["Zr", "2a", 0, 0.2459, 0.6178], ["O", "2a", 0, 0.1021, 0.8203], ["O", "2a", 0, 0.1996, 0.1077], ["O", "2a", 0, 0.4018, 0.4266], ["O", "2a", 0, 0.7477, 0.4317], ["O", "4b", 0.2377, 0.9144, 0.0341], ["O", "4b", 0.2401, 0.5943, 0.2154]], "relaxed_in": "r²SCAN", "starting_structure": "a guess, made by putting other elements into another crystal's structure, and relaxing or resizing it with learned potentials"}, "ground_state": {"method": "r²SCAN", "program": "dft", "energy_above_hull_meV_per_atom": 0, "magnetic_order": "none"}, "notes_on_the_results": {"notes": ["For the interpolation, each force constant, apart from the dipoles' part, which is summed by Ewald's method, is shared among its pair's periodic images, with weights that fall as the seventh power of their distance, and the shares are then adjusted to meet Born and Huang's conditions of rotational invariance and zero stress. That leaves the modes at the superlattice's own wavevectors as they were calculated.", "Calculated apart, the lowest mode is 14 cm⁻¹ at q = (1/8, 0, 0), where the interpolation gives 10.", "The zone's boundary is listed only where a wave doubles the cell. The softest mode there has 46% of its kinetic energy on O, 32% on Zr and 23% on Cr. O moves furthest.", "The dispersion's lines are in the reciprocal axes of the conventional cell, and run from Γ up to the wave that doubles the primitive cell. A point with * is interpolated, which is least sure for the lowest branches, and can make a real mode imaginary, or an imaginary one real. At ζ = 0 the longitudinal modes have their shift for that direction."]}, "run_times": {"this_property": ["r²SCAN single point, 2 runs (22 atoms): 85 s (64 k-points) and 97 s (96 k-points) on 4 vCPUs (Intel Xeon).", "r²SCAN single point, 185 runs: from 11 s (22 atoms, 64 k-points) to 8.4 min (176 atoms, 12 k-points) on 16 vCPUs, summing to 3.3 h.", "r²SCAN DFPT permittivity and Born charges with their ground state (22 atoms, 54 k-points, further k-points of its own for the field's response): 27 s on 16 vCPUs (Intel Xeon).", "phonopy, phonon spectrum and thermal properties from given force constants (22 atoms): 6 s on 4 vCPUs (AMD EPYC).", "phonopy, phonon spectrum and thermal properties from given force constants (22 atoms): 30 s on 1 vCPU (Intel Xeon).", "phonopy, phonon density of states from given force constants (22 atoms): 6 s on 1 vCPU (Intel Xeon).", "phonopy, phonon dispersion from given force constants (22 atoms): 1 s on 1 vCPU (Intel Xeon).", "Together these used 53 vCPU-hours."]}}